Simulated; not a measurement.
{"formula": "La6Mg2CO", "space_group": "Fm-3m", "property": "plasma frequency and Fermi velocity", "method": {"name": "r²SCAN", "program": "The DFT code and BoltzTraP2 26.3.1", "known_error": "In our tests on 28 metals, its plasma frequencies missed the measured ones by 13% in the median and were mostly too high, most of all in the magnets Fe and FeSn, at 1.7 and 2.6 times the measured."}, "notes": ["BoltzTraP2 interpolated the bands from 455 irreducible k-points. The sums over the Fermi surface are at 300 K, without spin–orbit coupling. The plasma frequency is Drude's, unscreened. All electrons are taken to have one mean free path λ, which isn't calculated. Correlations that make electrons heavier are left out."], "values": {"plasma_frequency_eV": 3.6, "rms_fermi_velocity_1e5_m_per_s": 3.92, "resistivity_times_mean_free_path_1e-16_ohm_m2": 15.7}, "structure": {"cell": {"a": 10.433}, "sites": [["La", "24e", 0.2483, 0, 0], ["Mg", "8c", 0.25, 0.25, 0.25], ["C", "4a", 0, 0, 0], ["O", "4b", 0.5, 0.5, 0.5]], "relaxed_in": "r²SCAN", "starting_structure": "a guess, made by putting other elements into another crystal's structure, and relaxing or resizing it with learned potentials"}, "ground_state": {"method": "r²SCAN", "program": "dft", "energy_above_hull_meV_per_atom": 0, "magnetic_order": "none"}, "notes_on_the_results": {"notes": ["On their own k-mesh, these sums have 0.92 states per eV and atom at the Fermi level."]}, "run_times": {"this_property": ["r²SCAN single point with band energies, 2 runs (10 atoms, 6×6×6 k-mesh): 16 s (bands at 20 k-points) and 19 s (bands at 35 k-points) on 4 vCPUs (AMD EPYC).", "r²SCAN single point with band energies, 7 runs (10 atoms, 6×6×6 k-mesh): from 9 s (bands at 73 k-points) to 25 s (bands at 320 k-points) on 16 vCPUs (AMD EPYC), summing to 1.9 min.", "BoltzTraP2, band interpolation and Boltzmann transport, 5 runs (10 atoms): from 4 s (8 bands, 73 irreducible k-points) to 9 s (8 bands, 455 irreducible k-points) on 4 vCPUs (AMD EPYC), summing to 28 s.", "Together these used 34 vCPU-minutes."]}}